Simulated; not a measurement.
{"formula": "Nb12PdIn3", "space_group": "Pmmm", "property": "Bader charges", "method": {"name": "r²SCAN, with Bader's analysis of the density", "program": "our DFT code", "known_error": "In our tests on over 100 crystals, our DFT code's and VASP's mean charges of an element differed by 0.01 e in the median, and by about 0.3 e at most, in perchlorates, where our DFT code's match a calculation with all the electrons."}, "notes": ["Sites are numbered by element in the order of the structure's list, and are given only where an element's atoms differ by 0.05 e or more.", "A Bader charge is not an oxidation state: in a salt it's usually smaller, and in an alloy it also counts how the atoms share the space.", "Our own script averages the atoms' charges, and gives any maximum of the density on a bond between two like atoms of a non-metal or metalloid to those atoms.", "Electrons between the atoms, as in an electride, count as an atom's unless the density has a maximum there."], "values": {"mean_charges_e": {"Nb": 0.33, "Pd": -1.49, "In": -0.8}, "charges_of_unlike_sites_e": {"Nb1": 0.38, "Nb2": 0.27, "Nb3": 0.34, "Nb4": 0.32, "Nb5": 0.32}, "mean_basin_volumes_Å3": {"Nb": 17.6, "Pd": 20.6, "In": 20.6}}, "structure": {"cell": {"a": 5.254, "b": 5.268, "c": 10.597}, "sites": [["Nb", "2m", 0, 0.257, 0], ["Nb", "2n", 0, 0.244, 0.5], ["Nb", "2s", 0.5, 0, 0.1167], ["Nb", "2s", 0.5, 0, 0.37], ["Nb", "4x", 0.2539, 0.5, 0.2442], ["Pd", "1f", 0.5, 0.5, 0], ["In", "1h", 0.5, 0.5, 0.5], ["In", "2q", 0, 0, 0.2501]], "relaxed_in": "r²SCAN", "starting_structure": "a guess, made by putting other elements into a known structure and scaling its cell"}, "ground_state": {"method": "r²SCAN", "program": "our DFT code", "energy_above_hull_meV_per_atom": 46, "magnetic_order": "none"}, "run_times": {"this_property": ["Our DFT code, r²SCAN single point with Bader charges (16 atoms, 294 k-points): 25 s on 16 vCPUs (Intel Xeon)."]}}